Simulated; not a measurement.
{"formula": "Ti4Ir2N", "space_group": "Fd-3m", "property": "Bader charges", "method": {"name": "r²SCAN, with Bader's analysis of the density", "program": "our DFT code", "known_error": "In our tests on over 100 crystals, our DFT code's and VASP's mean charges of an element differed by 0.01 e in the median, and by about 0.3 e at most, in perchlorates, where our DFT code's match a calculation with all the electrons."}, "notes": ["Sites are numbered by element in the order of the structure's list, and are given only where an element's atoms differ by 0.05 e or more.", "A Bader charge is not an oxidation state: in a salt it's usually smaller, and in an alloy it also counts how the atoms share the space.", "Our own script averages the atoms' charges, and gives any maximum of the density on a bond between two like atoms of a non-metal or metalloid to those atoms.", "Electrons between the atoms, as in an electride, count as an atom's unless the density has a maximum there.", "The values leave out spin–orbit coupling."], "caution": "The crystal's structure or ground state is in some doubt; see the notes after the results.", "values": {"mean_charges_e": {"Ti": 1.52, "Ir": -2.12, "N": -1.82}, "charges_of_unlike_sites_e": {"Ti1": 1.45, "Ti2": 1.54}, "mean_basin_volumes_Å3": {"Ti": 9.5, "Ir": 23.8, "N": 11.8}}, "structure": {"origin_choice": 2, "cell": {"a": 11.602}, "sites": [["Ti", "16c", 0, 0, 0], ["Ti", "48f", 0.4431, 0.125, 0.125], ["Ir", "32e", 0.2132, 0.2132, 0.2132], ["N", "16d", 0.5, 0.5, 0.5]], "relaxed_in": "r²SCAN", "starting_structure": "a guess, made by putting other elements into another crystal's structure, and relaxing or resizing it with learned potentials"}, "ground_state": {"method": "r²SCAN", "program": "our DFT code", "energy_above_hull_meV_per_atom": 23, "magnetic_order": "ferromagnetic", "kind_of_order_is_decided_in_this_method": false}, "notes_on_the_results": {"notes": ["The remaining notes are on the crystal's structure and ground state.", "The magnetic order is undecided, since the lowest states are too close to rank with confidence. DFT often gives a metal weak moments that the real one lacks, so this one's may not be real."]}, "run_times": {"this_property": ["Our DFT code, r²SCAN single point with Bader charges (28 atoms, 6×6×6 k-mesh, spin-polarised): 77 s on 16 vCPUs (Intel Xeon)."]}}